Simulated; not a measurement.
{"material": "Pm-3n Cr₃Si(110) on F-43m LuNiSb(110)", "family": "metals on semiconductors and insulators", "design": {"substrate": "LuNiSb", "film": "Cr3Si", "fit": 1}, "method": "One abrupt interface between two stoichiometric slabs in vacuum, at 0 K, with the film strained to the substrate. Indices are on the axes of each space group's standard setting. Each crystal was relaxed beforehand in r²SCAN+rVV10 in VASP. The learned potential PET-MAD ranked its faces and endings, and with D3 chose the arrangement, and but for magnetic metals and some other magnets set the film's thinning and inner displacements and each slab's far face, which DFT holds as they are. r²SCAN+rVV10 in our DFT code (PAW, 480 eV, dipole correction) relaxed up to 6 Å on each side of the interface, and the same atoms of each slab alone, for up to three pairs of endings. The values are those of the pair with the highest work of separation less the cost of its two cuts, which is the potential's less what the bare slabs gain in DFT. Band edges are those of the unstrained bulk crystals in HSE06, plus any spin–orbit shift from r²SCAN in VASP, lined up by the atoms' potentials in each slab's middle, and followed to the interface along any field there.", "check_against_measurements": {"summary": "The barriers were compared with published measurements on 249 pairs, whatever face was measured and with a pair's two barriers related by its measured gap, and were 0.45 eV off for electrons and 0.53 for holes (root mean square), with the largest misses on wide gaps. Their differences between two substrates under one metal beat predicting none, though for electrons only narrowly without the gaps of over 5 eV, but those between two metals on one substrate didn't: they were 0.44 eV off against 0.38, though 70% of those measured at 0.2 eV or more had the right sign. The works were compared with those of 62 pairs, mostly from liquid drops on ceramics or glass and then raised by 28% (the median by which the solid metals' calculated surface energies exceed their liquids' measured surface tensions), and were 0.76 J/m² too high on average, most of all on nitrides, SiC and diamond, and their differences were worse than predicting none (1.04 against 0.54 J/m²). The dipole is unchecked. Where two metals' barriers were calculated to differ by 0.65 eV or more, the measured difference was typically a third of that, so a ranking of metals is the calculation's, and may not hold in real contacts. The 25 electron barriers that were calculated at 0.6 eV or less, with 1.5 eV or more for holes, were 0.5 eV too low on average. About a fifth of the library was added after this comparison: most of its magnets, ordered alloys and semimetals, every crystal of over 24 atoms, and those with Pr, Nd or a noble gas. Eleven electron barriers with those metals, seven of them Cr's, were then 0.77 eV off, or 0.43 without Cr on BN, which was 2.2 eV too low. Three more were stopped unfinished.", "properties": {"electron barrier": {"bar": "missed, with an error in a change of substrate of 0.63 eV, against a bar of 0.40 and 1.31 for predicting no change", "least_change_taken_as_resolved": "0.65 eV"}, "hole barrier": {"bar": "missed, with an error in a change of substrate of 0.80 eV, against a bar of 0.40 and 1.71 for predicting no change", "least_change_taken_as_resolved": "0.8 eV"}}, "failed": {"a barrier's change between two metals on one substrate": "an error of 0.44 eV, against a bar of 0.40 and 0.38 for predicting no change", "work of separation": "an error in a change of 1.04 J/m², against a bar of 0.45 and 0.54 for predicting no change"}}, "known_limit": "Against measurements of liquid metals on crystals with a gap, this method's works of separation did worse than predicting no change. They are those of ideal, clean faces, and can be many times the measured ones, above all on diamond, SiC and nitrides. Where our DFT code holds a lanthanide's 4f shell in the core, it uses pslibrary's PAW files with an added f projector. That projector was set by agreement with VASP, so a repeat in VASP isn't wholly independent.", "warnings": ["The 4f electrons of Lu are held in the core, as for a trivalent atom, by pslibrary's PAW files with an added f projector that was set by agreement with VASP.", "Nothing tests how far the two crystals would react in time, or whether this interface could be grown. Other faces, endings or oxygen contents can give very different values."], "caution": "Some of these results are doubtful; see the notes after them.", "substrate": {"formula": "LuNiSb", "space_group": "F-43m", "lattice_lengths_A": [6.199, 6.199, 6.199], "face": "(110)", "cells_in_the_ending": 1, "outer_planes_before_relaxing": "LuNiSb, LuNiSb at 2.2 Å", "on_the_relaxed_bare_face": "each element's outermost atom lies at a depth of 0.0 Å for Sb, 0.1 Å for Lu and 0.3 Å for Ni", "hse06_gap_eV": 0.34, "r2scan_rvv10_gap_without_spin_orbit_coupling_eV": 0.32, "spin_orbit_coupling_included": true, "bare_ionisation_energy_eV": 3.82, "bare_electron_affinity_eV": 3.48}, "film": {"formula": "Cr3Si", "space_group": "Pm-3n", "lattice_lengths_A": [4.466, 4.466, 4.466], "face": "(110)", "cells_in_the_ending": 1, "outer_planes_before_relaxing": "Cr₂, Cr₂ at 0.8 Å, Cr₂ at 1.6 Å, Si₂ at 2.4 Å", "on_the_relaxed_bare_face": "each element's outermost atom lies at a depth of 0.0 Å for Cr and 2.3 Å for Si", "note": "The lattice lengths are the unstrained crystal's, and the bare levels the strained film's.", "bare_work_function_eV": 4.28}, "fit": "1 cell of Cr₃Si(110) on 1 of LuNiSb(110), with [001] along [1-10], in 27.2 Å² and 65 atoms; the film is strained by −1.8% and −1.8% in the plane and +1.1% along its normal", "values": {"electron_barrier_eV": 0.29, "hole_barrier_eV": 0.05, "work_of_separation_J_per_m2": 3.41, "shortest_distance_across_A": 2.45, "interface_dipole_eV": 0.5}, "standard_errors": {}, "definitions": {"electron_barrier_eV": "The substrate's conduction edge less the Fermi level.", "hole_barrier_eV": "The Fermi level less the substrate's valence edge.", "work_of_separation_J_per_m2": "The energy to part the interface into two relaxed slabs, with the film still strained.", "shortest_distance_across_A": "The shortest distance between an atom of the substrate and one of the film.", "interface_dipole_eV": "How far joining raises the film's levels against the substrate's, from where a common vacuum level puts them."}, "search": ["the learned potential PET-MAD, with D3's dispersion, relaxed 32 placings of 3 pairs of endings, and has a work of separation of 3.67 J/m² for this one", "LuNiSb ends, before relaxing and in one cell of its face, in LuNiSb, LuNiSb at 2.2 Å", "Cr₃Si ends, before relaxing and in one cell of its face, in Cr₂, Cr₂ at 0.8 Å, Cr₂ at 1.6 Å, Si₂ at 2.4 Å"], "other_endings": ["in the same DFT with Cr₃Si ending in Si, Cr₂ at 0.8 Å, Cr₂ at 1.6 Å, Cr₂ at 2.4 Å (the cut goes through a plane of Si₂, and leaves it partly filled, with Si), which ranks 0.19 J/m² behind: electron barrier 0.17 eV, hole barrier 0.17 eV, dipole +1.11 eV and work of separation 3.17 J/m², with a bare work function of 4.76 eV for Cr₃Si and Si–Ni nearest across (its joined cell's furthest atom, of Ni, moved 0.69 Å)", "in the same DFT with Cr₃Si ending in Si₂, Cr₂ at 0.8 Å, Cr₂ at 1.6 Å, Cr₂ at 2.4 Å, which ranks 1.08 J/m² behind: electron barrier 0.20 eV, hole barrier 0.14 eV, dipole +0.93 eV and work of separation 2.36 J/m², with a bare work function of 4.61 eV for Cr₃Si and Si–Ni nearest across (its joined cell's furthest atom, of Lu, moved 0.35 Å)"], "bonding": "shortest distance across 2.45 Å (Cr–Ni, the film's atom first); contacts within 1.17 times their covalent radii and 0.7 Å of both atoms' shortest: Cr–Ni 22.1 per nm² at 2.45–2.65 Å, Cr–Sb 7.4 per nm² at 2.52–2.77 Å, Cr–Lu 11.0 per nm² at 2.93–3.08 Å", "structure": {"cell_A": [[4.383, 0.0, 0.0], [0.0, 6.199, 0.0], [0.0, 0.0, 50.4]], "symbols": "Lu Ni Sb Lu Ni Sb Lu Ni Sb Lu Ni Sb Lu Ni Sb Lu Ni Sb Lu Ni Sb Lu Ni Sb Lu Ni Sb Lu Ni Sb Lu Ni Sb Si Si Cr Cr Cr Cr Cr Cr Si Si Cr Cr Cr Cr Cr Cr Si Si Cr Cr Cr Cr Cr Cr Si Si Cr Cr Cr Cr Cr Cr", "substrate_atoms": 33, "positions_from_the_learned_potential_A": [[0.0, 0.01, 7.33], [2.19, 4.6, 7.48], [4.38, 3.12, 7.24], [2.19, 3.09, 9.51], [4.38, 1.53, 9.53], [2.19, 0.01, 9.52], [4.38, 6.19, 11.72], [2.19, 4.65, 11.71], [4.38, 3.09, 11.72], [2.19, 3.1, 13.9], [0.0, 1.55, 13.9], [2.19, 0.0, 13.9], [0.0, 6.2, 16.09], [2.19, 4.65, 16.09], [0.0, 3.1, 16.09], [2.19, 3.1, 18.28], [0.0, 1.55, 18.28], [2.19, 0.0, 18.28], [0.0, 0.0, 20.48], [2.19, 4.65, 20.48], [0.0, 3.1, 20.48], [2.19, 3.1, 22.67], [0.0, 1.55, 22.67], [2.19, 0.0, 22.67], [0.01, 6.19, 24.84], [2.19, 4.64, 24.86], [4.37, 3.1, 24.87], [2.14, 3.2, 27.11], [0.01, 1.53, 26.99], [2.24, 0.05, 27.03], [0.26, 6.07, 29.37], [2.61, 4.53, 30.44], [4.25, 2.92, 29.13], [2.7, 4.42, 43.16], [0.51, 1.31, 43.16], [0.51, 5.14, 42.45], [2.7, 0.59, 42.45], [3.79, 2.86, 41.61], [1.6, 2.86, 41.61], [0.5, 0.49, 40.85], [2.7, 5.23, 40.85], [2.7, 1.31, 40.03], [0.5, 4.42, 40.03], [0.5, 2.09, 39.24], [2.7, 3.63, 39.24], [3.79, 5.96, 38.44], [1.6, 5.96, 38.44], [0.5, 3.64, 37.66], [2.7, 2.09, 37.67], [2.7, 4.41, 36.86], [0.5, 1.31, 36.86], [0.5, 5.19, 36.07], [2.7, 0.53, 36.06], [3.79, 2.86, 35.27], [1.6, 2.86, 35.27], [0.5, 0.54, 34.49], [2.69, 5.19, 34.49], [2.69, 1.33, 33.69], [0.51, 4.4, 33.72], [0.5, 2.09, 32.8], [2.69, 3.6, 32.75], [3.79, 5.96, 32.18], [1.58, 5.98, 32.13], [0.5, 3.78, 31.41], [2.71, 1.99, 31.27]], "relaxed_positions_A": [[0.0, 0.01, 7.33], [2.19, 4.6, 7.48], [4.38, 3.12, 7.24], [2.19, 3.09, 9.51], [4.38, 1.53, 9.53], [2.19, 0.01, 9.52], [4.38, 6.19, 11.72], [2.19, 4.65, 11.71], [4.38, 3.09, 11.72], [2.19, 3.1, 13.9], [0.0, 1.55, 13.9], [2.19, 0.0, 13.9], [0.0, 6.2, 16.09], [2.19, 4.65, 16.09], [0.0, 3.1, 16.09], [2.19, 3.1, 18.28], [0.0, 1.55, 18.28], [2.19, 0.0, 18.28], [0.0, 0.0, 20.48], [2.19, 4.65, 20.48], [0.0, 3.1, 20.48], [2.19, 3.1, 22.67], [0.0, 1.55, 22.67], [2.19, 0.0, 22.67], [0.0, 6.19, 24.85], [2.19, 4.64, 24.85], [4.37, 3.1, 24.86], [2.13, 3.2, 27.09], [-0.0, 1.53, 27.0], [2.22, 0.05, 27.04], [0.27, 6.1, 29.42], [2.67, 4.54, 30.44], [4.25, 2.93, 29.12], [2.72, 4.41, 43.21], [0.53, 1.29, 43.21], [0.52, 5.12, 42.5], [2.72, 0.57, 42.5], [3.81, 2.85, 41.65], [1.62, 2.85, 41.65], [0.52, 0.48, 40.9], [2.71, 5.21, 40.9], [2.71, 1.29, 40.08], [0.52, 4.4, 40.08], [0.52, 2.07, 39.29], [2.71, 3.62, 39.29], [3.81, 5.94, 38.49], [1.62, 5.94, 38.49], [0.52, 3.62, 37.71], [2.71, 2.07, 37.71], [2.71, 4.39, 36.91], [0.52, 1.29, 36.91], [0.52, 5.19, 36.1], [2.71, 0.5, 36.09], [3.81, 2.84, 35.3], [1.62, 2.84, 35.3], [0.52, 0.54, 34.52], [2.71, 5.16, 34.5], [2.7, 1.32, 33.71], [0.52, 4.37, 33.75], [0.51, 2.07, 32.77], [2.72, 3.59, 32.78], [3.83, 5.93, 32.22], [1.61, 5.94, 32.19], [0.56, 3.76, 31.4], [2.81, 2.04, 31.31]], "largest_force_eV_per_A": 0.036}, "notes_on_the_results": {"warnings": ["The joined cell has rearranged, moving an atom of Ni in LuNiSb by 1.3 Å, and another search could end elsewhere.", "The crystals have begun to react or mix, and the values include that. These atoms have lost at least half of their shortest bonds to their own crystal, and are bonded to the other: 1 Ni of LuNiSb (from Sb to Cr)."]}, "run_times": ["structure search with the learned potential PET-MAD and D3 (65 atoms): 172 s on 16 vCPUs (AMD EPYC).", "r²SCAN+rVV10 potentials and edges of a bulk crystal in our DFT code (3 atoms): 5 s on 16 vCPUs (AMD EPYC).", "HSE06 band edges of a bulk crystal in our DFT code (3 atoms): 75 s on 16 vCPUs (AMD EPYC).", "r²SCAN+rVV10 relaxation of a slab in our DFT code, 4 runs (33 to 65 atoms): 243 to 2,630 s each on 16 vCPUs (AMD EPYC, Intel Xeon).", "r²SCAN+rVV10 single point of a slab in our DFT code, 4 runs (33 to 65 atoms): 205 to 1,495 s each on 16 vCPUs (AMD EPYC, Intel Xeon).", "r²SCAN+rVV10 relaxation of a slab in our DFT code, 3 runs (32 atoms): 44 to 70 s each on 16 vCPUs (AMD EPYC, Intel Xeon).", "r²SCAN+rVV10 single point of a slab in our DFT code, 3 runs (32 atoms): 26 to 35 s each on 16 vCPUs (AMD EPYC)."]}